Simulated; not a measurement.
{"property": "nucleation of a metal on a surface: a small cluster, flat against heaped", "metal": "Au", "atoms": 6, "substrate": "bare TaC(100)", "series": ["Au clusters on bare TaC(100), by the number of atoms", "Clusters of 6 atoms on bare TaC(100), by the metal", "Clusters of 6 Au atoms, by the substrate"], "slab": "The slab was cut from the bulk crystal, with 4 atomic layers. The lowest 2 are held at the bulk's places. Its cell has 104 atoms. ", "method": "Plane-wave PAW DFT, with a dipole correction, a 3×3 k-mesh and 0.15 eV of Gaussian smearing, from which the energies are extrapolated to none. r²SCAN+rVV10 (cutoff 450 eV) chose the structures. RPBE (420 eV) and PBEsol (420 eV) relaxed those again wherever they give a value, with no wider search. All are on r²SCAN+rVV10's lattice. In the DFT code each final energy had a search for lower electronic states with collinear spins, which doesn't try every magnetic order. There is no spin–orbit, zero-point or thermal term, and no vibrations were calculated. The free atom is in each method's lowest state, which needn't be the real atom's.", "search": "The learned potentials PET-MAD-S v1.6.0 and PET-OMat-S v1.0.0 (with D3) and a third one relaxed 530 random, grown and altered starts, and any that split or came within 4.3 Å of its periodic image was dropped. r²SCAN+rVV10 at 450 eV on a 2×2 k-mesh shifted off Γ began to relax 21 of their low structures, and went on with 8, of which 3 had the full settings. A potential also chose some of the relaxations' steps, but every structure here ends on DFT's own forces (at most 0.06 eV/Å, or 0.08 in the other relaxed methods).", "definitions": "A cluster is heaped if an atom sits on top of others, or stands over 1.2 Å above one and clearly further from the slab, so an upright one counts. Any other is called flat, and can be tilted, puckered or even three-dimensional. Either may be a saddle. One under which a bond of the slab has parted counts apart, as reacted. Reactions, alloying and defects weren't searched for. But for their difference, the energies are of the lower of flat and heaped, and a positive binding is a gain.", "known_errors": "This method missed our own marks against measurements. In r²SCAN+rVV10, dimers' binding on metals had a median error of 47% (0.09 eV; always guessing the measured median gives 34%), too strong in 6 of 14, with the right sign in 10 of 11 changes over 0.1 eV. Lone atoms' binding, nearly all on metals, had a median error of 26% (0.53 eV; always guessing the measured median gives 15%), too strong in 21 of 26, with the right sign in 48 of 62 changes over 0.1 eV. Whether the flat cluster of six is the lower gave the observed wetting in 50 of 59 pairs, and wrongly said 'wets' in 9 and 'does not wet' in 0, while guessing that metals alone are wetted gets 50. No nitride, silica or passivated face was among these. A search of twice the effort from another seed, on 25 random pairs of this sort, ended over 0.1 eV lower for 8 of 129 structures and as much higher for 1 (by at most 1.2 eV, or 11% of that one's binding against free atoms). It found 6 forms that the first hadn't, and missed 3. With a denser mesh (and a metal one layer thicker) or a wider sheet, the binding per atom of 12 clusters of four against free atoms moved by at most 0.09 eV (2%). Heaped less flat moved by at most 0.11 eV (10% of its mean size), but for one case whose new search missed the lowest heap, by 2.0 eV.", "doubts": ["Some of these results are doubtful; see the notes after them."], "energies_eV": {"heaped less flat, for the whole cluster (positive if flat is lower)": {"r²SCAN+rVV10": 0.18, "RPBE": 0.31, "PBEsol": -0.09}, "binding per atom, against lone adatoms": {"r²SCAN+rVV10": 0.37, "RPBE": 0.13, "PBEsol": 0.42}, "binding of the last atom, against a lone adatom": {"r²SCAN+rVV10": 0.66, "RPBE": -0.15, "PBEsol": 0.58}, "energy per atom over the bulk metal": {"r²SCAN+rVV10": 0.53, "RPBE": 0.26, "PBEsol": 0.49}, "binding per atom, against free atoms": {"r²SCAN+rVV10": 3.28, "RPBE": 2.2, "PBEsol": 3.25}, "binding against two clusters, of 4 and 2 atoms": {"r²SCAN+rVV10": 0.83, "RPBE": 0.06, "PBEsol": 1.08}, "binding against two clusters, of 3 and 3 atoms": {"r²SCAN+rVV10": 1.13, "RPBE": 0.55, "PBEsol": 1.11}}, "agreement_on_the_sign": {"heaped less flat, for the whole cluster (positive if flat is lower)": "the methods disagree", "binding per atom, against lone adatoms": "all 3 methods agree"}, "structures_in_r²SCAN+rVV10": {"surface_cell_ang": [[11.35, 0.0], [0.0, 11.35]], "flat": {"shape": "planar", "raised_atoms": 0, "distances_between_neighbours_ang": [2.68, 2.68, 2.74, 2.74, 2.74, 2.74, 2.88, 2.88], "each_atom's_nearest_in_the_slab_ang": ["Ta 2.80, C 2.93, C 3.03, Ta 3.08", "Ta 2.80, C 2.95, C 3.03, Ta 3.10", "C 2.46", "Ta 2.80, C 2.94, C 3.03, Ta 3.09", "Ta 2.81, C 2.95, C 3.03, Ta 3.09", "C 2.45"], "heights_over_the_clean_slab's_highest_atom_but_H_ang": [2.41, 2.42, 2.18, 2.41, 2.42, 2.18], "largest_move_of_a_slab_atom_but_H_ang": 0.14, "bader_charge_e": -1.73, "atoms'_Hirshfeld_moments_muB": [0.0, 0.0, 0.0, 0.0, 0.0, 0.0], "moment_of_the_cell_muB": 0.0, "work_function_eV": 4.58, "binding_within_the_cluster_lifted_off_and_frozen_eV": 10.79, "binding_of_that_frozen_cluster_to_the_slab_eV": 8.91, "distance_to_its_periodic_image_ang": 6.6, "atoms_from_its_middle_ang": ["Au -1.94 -0.32 0.07", "Au -0.46 1.92 0.08", "Au 2.03 3.05 -0.16", "Au 1.94 0.32 0.08", "Au 0.46 -1.92 0.08", "Au -2.03 -3.05 -0.16"], "nearest_slab_atoms_ang": ["C -2.64 -3.95 -2.36", "C 2.64 3.96 -2.36", "Ta 1.32 -0.88 -2.38", "Ta -1.32 0.89 -2.38", "Ta -0.40 -3.50 -2.43", "Ta 0.40 3.51 -2.43", "Ta 3.08 1.72 -2.43", "Ta -3.07 -1.71 -2.43", "C -0.86 -1.28 -2.48", "C 0.86 1.29 -2.48", "C 1.78 -3.08 -2.39", "C -1.77 3.08 -2.39", "C -3.52 0.46 -2.39", "C 3.53 -0.45 -2.39"]}, "heaped": {"shape": "three-dimensional", "raised_atoms": 1, "distances_between_neighbours_ang": [2.69, 2.69, 2.77, 2.78, 2.8, 2.8, 2.82, 2.83, 2.86, 2.87], "each_atom's_nearest_in_the_slab_ang": ["C 2.13", "Ta 3.73", "Ta 2.75", "C 2.31", "C 2.31", "C 2.13"], "heights_over_the_clean_slab's_highest_atom_but_H_ang": [2.02, 3.5, 2.64, 2.13, 2.13, 2.02], "largest_move_of_a_slab_atom_but_H_ang": 0.11, "bader_charge_e": -1.46, "atoms'_Hirshfeld_moments_muB": [0.0, 0.0, 0.0, 0.0, 0.0, 0.0], "moment_of_the_cell_muB": 0.0, "work_function_eV": 4.69, "binding_within_the_cluster_lifted_off_and_frozen_eV": 11.57, "binding_of_that_frozen_cluster_to_the_slab_eV": 7.96, "distance_to_its_periodic_image_ang": 6.8, "atoms_from_its_middle_ang": ["Au -2.25 -0.86 -0.39", "Au -0.12 -0.17 1.10", "Au 1.36 2.08 0.24", "Au -1.39 1.88 -0.28", "Au 2.27 -0.52 -0.28", "Au 0.12 -2.40 -0.38"], "nearest_slab_atoms_ang": ["C 0.09 -2.71 -2.50", "C -2.56 -0.94 -2.50", "C 1.81 -0.04 -2.50", "C -0.76 1.67 -2.50", "Ta 1.43 2.17 -2.51", "Ta -3.03 1.28 -2.50", "Ta 2.33 -2.28 -2.50", "Ta -0.31 -0.44 -2.62", "Ta 4.03 0.38 -2.53", "Ta -1.23 3.88 -2.53", "Ta -2.12 -3.15 -2.53", "Ta 0.52 -4.90 -2.56", "C 4.47 -1.82 -2.43", "Ta -4.74 -1.38 -2.57", "C -3.43 3.45 -2.44"]}}, "lone_adatom": {"binding_against_the_free_atom_eV": {"r²SCAN+rVV10": 2.91, "RPBE": 2.07, "PBEsol": 2.82}, "in_r²SCAN+rVV10": {"each_atom's_nearest_in_the_slab_ang": ["Ta 2.80, Ta 2.81, C 2.84, C 2.84"], "heights_over_the_clean_slab's_highest_atom_but_H_ang": [2.23], "largest_move_of_a_slab_atom_but_H_ang": 0.11, "bader_charge_e": -0.53, "atoms'_Hirshfeld_moments_muB": [0.0], "moment_of_the_cell_muB": 0.0, "work_function_eV": 3.93}}, "free_atom's_unpaired_electrons": {"r²SCAN+rVV10": 1.0, "RPBE": 1.0, "PBEsol": 1.0}, "bulk_metal_cohesive_energy_eV": {"r²SCAN+rVV10": 3.82, "RPBE": 2.46, "PBEsol": 3.73}, "clean_slab_in_r²SCAN+rVV10": {"work_function_eV": 3.57}, "other_runs": "Those of the lone adatom, the clean slab and the other references are in this pair's record of two atoms, and each smaller cluster's in its own.", "notes_on_the_results": {"doubts": ["With 4, 5 and 6 Au a learned potential gave a lower structure that came too near its periodic image, such as an endless chain, so a larger cell may hold a lower and longer shape."]}, "run_times": ["relaxations with a learned potential, and not DFT, 5 runs (110 atoms): 1 to 21 s each on one shared H100.", "search for a cluster's structures on the learned potential PET-MAD-S v1.6.0 (110 atoms): 745 s on 8 vCPUs (AMD EPYC).", "search for a cluster's structures on the learned potential PET-OMat-S v1.0.0 (110 atoms): 350 s on 8 vCPUs (AMD EPYC).", "r²SCAN+rVV10 points of a first look at a cluster, in the DFT code, 8 runs (110 atoms): 145 to 392 s each on 8 vCPUs (AMD EPYC, AMD EPYC 9755, Intel Xeon).", "r²SCAN+rVV10 points of a first look at a cluster (first steps chosen on PET-MAD-S v1.6.0, corrected to them), in the DFT code, 6 runs (110 atoms): 162 to 427 s each on 8 vCPUs (AMD EPYC, AMD EPYC 9755, Intel Xeon).", "r²SCAN+rVV10 points of a first look at a cluster (first steps chosen on PET-OMat-S v1.0.0, corrected to them), in the DFT code, 7 runs (110 atoms): 158 to 427 s each on 8 vCPUs (AMD EPYC, AMD EPYC 9755, Intel Xeon).", "r²SCAN+rVV10 points that relax a cluster (first steps chosen on PET-MAD-S v1.6.0, corrected to them), in the DFT code (110 atoms): 217 s on 8 vCPUs (AMD EPYC).", "r²SCAN+rVV10 points that relax a cluster (first steps chosen on PET-OMat-S v1.0.0, corrected to them), in the DFT code, 2 runs (110 atoms): 212 to 522 s each on 8 vCPUs (AMD EPYC 9755).", "r²SCAN+rVV10 points that relax a cluster, with the search for lower states, in the DFT code, 2 runs (110 atoms): 1,310 to 2,222 s each on 32 vCPUs (AMD EPYC 9755).", "r²SCAN+rVV10 points that relax a cluster, with the search for lower states (first steps chosen on PET-OMat-S v1.0.0, corrected to them), in the DFT code (110 atoms): 1,471 s on 32 vCPUs (AMD EPYC 9755).", "RPBE points that relax a cluster, with the search for lower states, in the DFT code (110 atoms): 372 s on 32 vCPUs (AMD EPYC).", "PBEsol points that relax a cluster, with the search for lower states, in the DFT code (110 atoms): 922 s on 32 vCPUs (AMD EPYC 9755).", "r²SCAN+rVV10 single points of a cluster lifted off its slab, with the search for lower states, in the DFT code, 2 runs (6 atoms): 28 to 186 s each on 8 vCPUs (AMD EPYC, AMD EPYC 9755).", "RPBE points that relax a cluster, with the search for lower states (first steps chosen on PET-OMat-S v1.0.0, corrected to them), in the DFT code (110 atoms): 305 s on 32 vCPUs (AMD EPYC).", "PBEsol points that relax a cluster, with the search for lower states (first steps chosen on PET-OMat-S v1.0.0, corrected to them), in the DFT code (110 atoms): 743 s on 32 vCPUs (Intel Xeon)."]}